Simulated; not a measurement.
{"property": "how strain changes a point defect's energies", "host": "β-Ga2O3", "formula": "Ga2O3", "defect": "Li on a site of Ga paired with an interstitial H", "symbol": "Li_Ga–H_i", "method": "Plane-wave PAW DFT, in a supercell of 170 sites with one k-point away from Γ, Gaussian smearing of 0.01 eV and no symmetry, at 0 K and without vibrations, dispersion or spin–orbit coupling. Each charge starts from its own lowest site, structure and spin, which a search of many sites, rebonded shapes and random moves had found in r²SCAN and HSE06, without strain and with an older build. HSE06 relaxed the atoms to 0.005 eV/Å without strain, and to 0.01 at each strain of the series. DD-r²SCAN and r²SCAN each moved the atoms again, without strain. Each method has its own lattice and elastic constants, and its cutoff's middle is 510 eV in HSE06, 570 eV in DD-r²SCAN and 570 eV in r²SCAN. DD-r²SCAN is a dielectric-dependent global hybrid on r²SCAN, whose 26.5% of exact exchange is the inverse of r²SCAN's optical permittivity. G₀W₀ gives only the slope of the host's gap, on r²SCAN's orbitals and lattice and among 4×2×2 k-points, and warned that its gap or screening isn't converged. Each relaxed cell was searched for lower electronic states, with an open shell's net spin held. A strained one starts from the unstrained structure and magnetic order, so another form may come lower under strain. Dipoles come from the stress less the perfect supercell's, averaged over the defect's own symmetry. Charged formation energies have Kumagai and Oba's correction, with r²SCAN's static permittivity and its slope in the strain. Their dipoles take the band edge's own slope, in place of the program's estimated offset.", "known_error": "Against measurements, and as a share of their mean size, HSE06 missed the volumes of 12 dopants in Si, Ge, GaAs and diamond by 20% on average, the pressure shifts of 16 levels in Si, Ge, GaAs and InP by 19%, and the traceless dipoles of 6 defects in Si and diamond by 26%, with every clear sign right. Most of those levels' shifts are largely the band's own. No other host was checked, and so no oxide or nitride.", "definitions": "Strain and stress are positive in tension. The conventional cell's a lies along x and its b in the plane of x and y, and tensors are listed as xx, yy, zz, yz, xz and xy. The elastic dipole is minus the formation energy's slope in the strain, with the atoms' chemical potentials fixed. The relaxation volume is that energy's slope in the pressure, where 1 Å³ is 6.24 meV/GPa. It's the crystal's change of volume at a fixed number of sites. An atom's listed neighbours are only its nearest, and may leave out bonds that are over about a tenth longer. A charged defect's values depend on where its electrons go, and have the Fermi level tied to the valence band's top unless they name the conduction band. Where a strain splits either edge, dipoles and slopes take its mean, while the series takes the highest valence state and the lowest conduction one. Under biaxial strain the crystal is a film on the named plane with a free face, and under uniaxial stress a bar along the named direction with free sides, both by linear elasticity. The values hold only for the printed form and its copies under the host's symmetry. Any form on an unlike site or along an unlike bond wasn't strained, though it can lie close in energy and have slopes of the other sign.", "notes": ["By the search it can also take the charge +2, at which it wasn't strained.", "All the methods share a supercell and k-point that needn't have the host's symmetry. Where an unpaired electron has nearly equal orbitals to choose from, that can pick one or turn the dipole."], "host_crystal": {"space_group": "C2/m", "a_b_c_Å": {"HSE06": [12.279, 3.042, 5.808], "DD-r²SCAN": [12.163, 3.017, 5.77], "r²SCAN": [12.256, 3.04, 5.809]}, "β_in_HSE06_degrees": 103.8, "volume_per_atom_Å3": {"HSE06": 10.53, "DD-r²SCAN": 10.28, "r²SCAN": 10.51}, "bulk_modulus_GPa": {"HSE06": 181, "DD-r²SCAN": 197, "r²SCAN": 181}, "elastic_constants_in_HSE06_GPa": {"C11": 246, "C12": 127, "C13": 135, "C15": -19, "C22": 357, "C23": 81, "C25": 14, "C33": 358, "C35": 8, "C44": 52, "C46": 18, "C55": 76, "C66": 99}, "band_gap_eV": {"HSE06": 4.19, "DD-r²SCAN": 5.74, "r²SCAN": 3.02}, "gap_under_pressure_meV_per_GPa": {"HSE06": 46.3, "DD-r²SCAN": 44.7, "r²SCAN": 45.0, "G₀W₀": 53.8}, "dipole_to_add_per_unit_charge_for_the_conduction_band_in_HSE06_eV": [8.4, 7.8, 9.0, 0.0, -0.6, 0.0]}, "states": [{"charge": 1, "net_spin_μB": 2, "structure_in_HSE06": {"point_group_within_0.04_Å": "m", "in_words": "One Li has 4 O at 1.84 to 1.97 Å and 1 H at 2.11 Å, and lies 0.19 Å from a site of Ga, which in the perfect crystal has 4 neighbours at a mean 1.84 Å. One H lies between the sites, with 1 O at 0.96 Å. The largest moments, in μB, are 0.75 on O and 0.75 on O.", "nearest_atoms_Å": ["Li 0.68 0.01 0.81", "H -0.67 -0.01 -0.81", "O 0.25 0.00 -1.11", "O -0.74 0.01 1.99", "O 1.70 1.57 1.05", "O 1.70 -1.56 1.05"]}, "Bader_charges_and_volumes_in_HSE06": "Li +0.89 e and 2.8 Å³; H +0.58 e and 1.9 Å³; the perfect host's Ga +2.01 e and 7.7 Å³; the perfect host's O -1.34 e and 12.4 Å³", "elastic_dipole_eV": {"HSE06": [9.7, 4.1, -2.4, 0.0, 3.2, 0.0], "DD-r²SCAN": [9.6, 3.9, 0.0, 3.4, 0.0], "r²SCAN": [8.7, 3.9, -3.2, 0.0, 3.4, 0.0]}, "relaxation_volume_Å3": {"HSE06": 4.3, "DD-r²SCAN": 4.2, "r²SCAN": 3.7}, "relaxation_volume_with_the_Fermi_level_at_the_conduction_band_Å3": {"HSE06": 11.7, "DD-r²SCAN": 11.4, "r²SCAN": 11.0}, "slopes_of_the_formation_energy": {"meV_per_%_of_biaxial_strain": {"(0 0 1)": {"HSE06": -157, "DD-r²SCAN": -147, "r²SCAN": -151}}, "meV_per_%_of_strain_under_uniaxial_stress": {"[1 0 0]": {"HSE06": -103, "DD-r²SCAN": -100, "r²SCAN": -98}}}}, {"charge": 0, "net_spin_μB": 1, "structure_in_HSE06": {"point_group_within_0.04_Å": "1", "in_words": "One Li has 4 O at 1.79 to 2.02 Å and 1 H at 2.15 Å, and lies 0.22 Å from a site of Ga, which in the perfect crystal has 4 neighbours at a mean 1.84 Å. One H lies between the sites, with 1 O at 0.96 Å. The largest moments, in μB, are 0.77 on O.", "nearest_atoms_Å": ["Li -0.71 0.04 -0.81", "H 0.70 -0.04 0.81", "O -0.20 -0.04 1.15", "O -1.72 1.51 -0.93", "O 0.77 -0.04 -1.98", "O -1.66 -1.60 -1.02"]}, "Bader_charges_and_volumes_in_HSE06": "Li +0.89 e and 2.8 Å³; H +0.58 e and 1.9 Å³", "elastic_dipole_eV": {"HSE06": [6.1, 2.5, -1.1, 0.1, 2.2, -0.3], "DD-r²SCAN": [6.1, 2.2, -0.7, 0.0, 2.4, -0.2], "r²SCAN": [5.8, 2.3, -1.9, 0.2, 2.4, -0.2]}, "relaxation_volume_Å3": {"HSE06": 2.8, "DD-r²SCAN": 2.6, "r²SCAN": 2.5}, "slopes_of_the_formation_energy": {"meV_per_%_of_biaxial_strain": {"(0 0 1)": {"HSE06": -95, "DD-r²SCAN": -92, "r²SCAN": -97}}, "meV_per_%_of_strain_under_uniaxial_stress": {"[1 0 0]": {"HSE06": -64, "DD-r²SCAN": -66, "r²SCAN": -66}}}}, {"charge": -1, "net_spin_μB": 0, "structure_in_HSE06": {"point_group_within_0.1_Å": "m", "in_words": "One Li has 4 O at 1.81 to 2.07 Å, and lies 0.27 Å from a site of Ga, which in the perfect crystal has 4 neighbours at a mean 1.84 Å. One H lies between the sites, with 1 O at 0.96 Å.", "nearest_atoms_Å": ["Li -0.74 0.00 -0.80", "H 0.73 0.00 0.80", "O -0.15 0.00 1.19", "O -1.67 -1.55 -0.90", "O -1.67 1.55 -0.90", "O 0.81 0.01 -1.96"]}, "Bader_charges_and_volumes_in_HSE06": "Li +0.89 e and 2.8 Å³; H +0.59 e and 1.9 Å³", "elastic_dipole_eV": {"HSE06": [3.0, 1.3, 0.5, 0.0, 1.2, 0.0], "r²SCAN": [3.3, 1.4, 0.0, 0.0, 1.5, 0.0]}, "relaxation_volume_Å3": {"HSE06": 1.6, "DD-r²SCAN": 1.5, "r²SCAN": 1.7}, "relaxation_volume_with_the_Fermi_level_at_the_conduction_band_Å3": {"HSE06": -5.8, "DD-r²SCAN": -5.7, "r²SCAN": -5.5}, "slopes_of_the_formation_energy": {"meV_per_%_of_biaxial_strain": {"(0 0 1)": {"HSE06": -41, "DD-r²SCAN": -45, "r²SCAN": -50}}, "meV_per_%_of_strain_under_uniaxial_stress": {"[1 0 0]": {"HSE06": -29, "DD-r²SCAN": -33, "r²SCAN": -34}}}}], "levels": [{"transition": "(+1/0)", "above_the_valence_band_eV": {"HSE06": 1.07, "DD-r²SCAN": 1.81, "r²SCAN": 0.33}, "growth_of_its_distance_from_the_valence_band_meV_per_GPa": {"HSE06": -10, "DD-r²SCAN": -10, "r²SCAN": -8}, "growth_of_its_distance_from_the_conduction_band_meV_per_GPa": {"HSE06": 56, "DD-r²SCAN": 54, "r²SCAN": 53}}, {"transition": "(0/-1)", "above_the_valence_band_eV": {"HSE06": 1.34, "DD-r²SCAN": 2.11, "r²SCAN": 0.59}, "growth_of_its_distance_from_the_valence_band_meV_per_GPa": {"HSE06": -7, "DD-r²SCAN": -7, "r²SCAN": -5}, "growth_of_its_distance_from_the_conduction_band_meV_per_GPa": {"HSE06": 53, "DD-r²SCAN": 52, "r²SCAN": 50}}], "agreement_of_the_methods": "Each of the defect's volumes and slopes has 3 methods. Of the 15 that aren't close to zero, they agree on every sign, and their range is a median 6% of the largest size. They agree on the order of the charges' volumes.", "series_in_HSE06": {"hydrostatic_pressure": {"volume_change_%": [-1.5, 0.0, 1.5], "pressure_GPa": [2.8, 0.0, -2.63], "band_gap_eV": [4.316, 4.19, 4.065], "charge_+1": {"change_in_formation_energy_meV": [69, 0, -75], "the_same_at_the_conduction_band_meV": [195, 0, -200], "mean_distance_from_Li_to_its_4_nearest_O_Å": [1.878, 1.895, 1.913], "mean_distance_from_H_to_its_1_nearest_O_Å": [0.965, 0.964, 0.964]}, "charge_0": {"change_in_formation_energy_meV": [43, 0, -50], "mean_distance_from_Li_to_its_3_nearest_O_Å": [1.846, 1.862, 1.878], "mean_distance_from_H_to_its_1_nearest_O_Å": [0.964, 0.964, 0.964]}, "charge_-1": {"change_in_formation_energy_meV": [24, 0, -32], "mean_distance_from_Li_to_its_3_nearest_O_Å": [1.837, 1.853, 1.869], "mean_distance_from_H_to_its_1_nearest_O_Å": [0.963, 0.963, 0.963]}, "(+1/0)_above_the_valence_band_eV": [1.039, 1.065, 1.09], "(0/-1)_above_the_valence_band_eV": [1.32, 1.34, 1.358]}, "biaxial_strain_on_(0 0 1)": {"strain_%": [-2.0, -1.0, 0.0, 1.0, 2.0], "stress_GPa": [-7.17, -3.62, 0.0, 3.62, 7.17], "volume_change_per_unit_strain": 1.39, "band_gap_eV": [4.386, 4.293, 4.19, 4.038, 3.861], "rise_of_the_valence_top_beyond_its_mean_slope_meV": [-2, -1, 0, 41, 98], "charge_+1": {"change_in_formation_energy_meV": [272, 147, 0, -123, -246], "the_same_at_the_conduction_band_meV": [468, 250, 0, -275, -575], "mean_distance_from_Li_to_its_4_nearest_O_Å": [1.863, 1.878, 1.895, 1.912, 1.93], "mean_distance_from_H_to_its_1_nearest_O_Å": [0.964, 0.964, 0.964, 0.964, 0.964]}, "charge_0": {"change_in_formation_energy_meV": [165, 89, 0, -101, -215], "mean_distance_from_Li_to_its_3_nearest_O_Å": [1.823, 1.841, 1.862, 1.884, 1.909], "mean_distance_from_H_to_its_1_nearest_O_Å": [0.964, 0.964, 0.964, 0.964, 0.964]}, "charge_-1": {"change_in_formation_energy_meV": [76, 40, 0, -88, -201], "mean_distance_from_Li_to_its_3_nearest_O_Å": [1.809, 1.83, 1.853, 1.878, 1.904], "mean_distance_from_H_to_its_1_nearest_O_Å": [0.963, 0.963, 0.963, 0.963, 0.963]}, "(+1/0)_above_the_valence_band_eV": [0.958, 1.007, 1.065, 1.087, 1.096], "(0/-1)_above_the_valence_band_eV": [1.251, 1.291, 1.34, 1.353, 1.354]}, "uniaxial_stress_along_[1 0 0]": {"strain_%": [-1.0, 0.0, 1.0], "stress_GPa": [-1.6, 0.0, 1.59], "volume_change_per_unit_strain": 0.39, "band_gap_eV": [4.221, 4.19, 4.157], "charge_+1": {"change_in_formation_energy_meV": [101, 0, -102], "the_same_at_the_conduction_band_meV": [132, 0, -135], "mean_distance_from_Li_to_its_4_nearest_O_Å": [1.891, 1.895, 1.899], "mean_distance_from_H_to_its_1_nearest_O_Å": [0.964, 0.964, 0.965]}, "charge_0": {"change_in_formation_energy_meV": [63, 0, -65], "mean_distance_from_Li_to_its_3_nearest_O_Å": [1.857, 1.862, 1.867], "mean_distance_from_H_to_its_1_nearest_O_Å": [0.964, 0.964, 0.964]}, "charge_-1": {"change_in_formation_energy_meV": [30, 0, -32], "mean_distance_from_Li_to_its_3_nearest_O_Å": [1.846, 1.853, 1.859], "mean_distance_from_H_to_its_1_nearest_O_Å": [0.963, 0.963, 0.963]}, "(+1/0)_above_the_valence_band_eV": [1.028, 1.065, 1.102], "(0/-1)_above_the_valence_band_eV": [1.306, 1.34, 1.372]}}, "run_times": ["HSE06 relaxation and search for lower states of the perfect supercell, in the DFT code (170 atoms): 29 s on one H200.", "HSE06 relaxation and search for lower states, in the DFT code, 3 runs (171 atoms): 32 to 35 s each on one H200.", "HSE06 relaxations and searches for lower states under strain of the perfect supercell, in the DFT code, 2 runs (170 atoms): 53 to 57 s each on one H200.", "HSE06 relaxations and searches for lower states under strain of the perfect supercell, in the DFT code (170 atoms): 91 s on one H100.", "HSE06 relaxations and searches for lower states under strain, in the DFT code, 3 runs (171 atoms): 183 to 229 s each on one H200.", "DD-r²SCAN relaxation and search for lower states of the perfect supercell, in the DFT code (170 atoms): 42 s on one H200.", "DD-r²SCAN relaxation and search for lower states, in the DFT code, 3 runs (171 atoms): 43 to 54 s each on one H200.", "r²SCAN relaxation and search for lower states of the perfect supercell, in the DFT code (170 atoms): 139 s on 8 vCPUs (AMD EPYC).", "r²SCAN relaxation and search for lower states, in the DFT code, 3 runs (171 atoms): 320 to 824 s each on 8 vCPUs (AMD EPYC, Intel Xeon)."]}